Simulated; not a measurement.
{"reaction": "CH3C(O)OH + cyclo[OSiH2OSiH2OSiH2OSiH2] → CH3C(O)OSiH2OSiH2OSiH2OSiH2OH", "site": "cyclo[OSiH2OSiH2OSiH2OSiH2] stands for a siloxane ring of four Si. The surface is silica.", "what": "Exchange, which opens the ring. It breaks H–O and Si–O, and makes H–O and Si–O.", "about": "In area-selective deposition, unwanted growth often starts at a few sites or flaws of the surface that should stay bare. This is one first reaction at such a site, of a precursor, a fragment of one, an inhibitor, a co-reactant or a by-product. The second reactant is a small molecule that stands for one site of a surface, and its other groups only cap the bonds that would go on into the solid. It's free in the gas, so it lacks the solid's stiffness, crowding and neighbouring sites, and a cap that bends round and binds can set a value or a trend. Each molecule is taken as a monomer, though some dimerise, as many of Al's do. The entropies and rates are those of two free molecules, so they don't give a chance of sticking to a surface. The reaction was listed by rule, so the same pair may react faster in another way, and its molecules may never have been made. A complex may be held by a cap, and needn't be the lowest. Formulas show which atoms were joined at the start, and no multiple bonds.", "method": {"program": "PySCF 2.15.1, in Gaussian basis sets with density fitting. Elements beyond Kr have scalar-relativistic core potentials, and lighter ones no relativity.", "search": "The learned potential OrbMol-v2 searched each molecule's shapes, conformers and spins. It sought the path from random guesses with the bonds half made, and by drawing the free molecules together, and followed each saddle down on both sides. Isomers of one complex are taken to interconvert freely.", "structures": "The lowest few forms of each molecule and the lowest path's saddles were relaxed in ωB97X-D3(BJ), in def2-TZVP with def2-SVP on C and H. So were that path's intermediates, and the reactants' complex and the deepest one where the potential binds them by over 34 kJ/mol, in one whole spin. That functional also gave the harmonic vibrations (by finite differences), the dipoles, the Mayer bond orders and the Hirshfeld charges, whose free atoms are spherical, spin-restricted Hartree–Fock ones.", "energies": "Single points on those structures in def2-TZVPD, with no counterpoise correction. ωB97M-V is the main method, and each molecule has the spin that is lowest in it. Open shells are unrestricted, and so is a singlet saddle, pair's complex or molecule with a partly filled d shell, where ωB97X-D3(BJ) finds that lower. Those states were tested for stability only in that functional, from which the others start. The d⁰ molecules of Cr, Ru and Os were tested too, unless a doubt says otherwise, but are taken as open shells only where all four functionals prefer that by 8 kJ/mol or more, since exact exchange favours it. Other singlet molecules are restricted and untested. r²SCAN has no exact exchange, and usually puts barriers too low. Spin–orbit coupling is left out, but for the levels of free O, OH and halogen atoms, which are from separate first-order PBE0 runs in our DFT code.", "thermal_terms": "Ideal gases at 1 bar, of rigid rotors with unscaled harmonic vibrations, each in one conformer. The entropy of modes under about 100 cm⁻¹ is damped by Grimme's formula. All the methods share these terms.", "rates": "Transition-state theory from the free reactants over each saddle, with Eckart's tunnelling. That is in series with their meeting, as hard spheres 5 Å across, and with the products' parting, by detailed balance with such a meeting (or for a single product, with its falling apart at kT/h). They're forward rates, in the limit of high pressure, with any complex in a steady state. An error of 10 kJ/mol changes one eightfold at 300 °C. The shared entropies' error can be tenfold too, and isn't in the spread."}, "known_errors": ["Against measurements on small molecules, ωB97M-V missed three of our five marks. Its reaction enthalpies are off by 7 kJ/mol on average (8%) in 27 cases with no transition metal, which passed, and by 20 (24%) in 14 with one, which missed. Its 16 rates of abstraction are off threefold on average, which passed. Its 12 other rates are off twentyfold, and their changes between like cases by 106%, which missed. The worst are its only two of transition metals: Ti(NMe2)4 with NH3 is ten million times too slow, for no known reason, and Fe(CO)4 with H2, which changes spin, 20,000 times too fast. Its 20 activation energies are off by 7 kJ/mol (42%), which missed. In that order CCSD(T), which lacks that Ti case, is off by 6%, 16%, elevenfold, eightfold and 21%. Four more cases have no calculated rate. Nearly all the rates are of silanes and germanes, and none is of Mo, W, Ru, Rh or Ir, nor of an exchange between centres, a silylation, an addition to an oxo or a transfer of O.", "In 47 random cases with a rate, most of them small, a separate search from other random starts gave one over ten times higher in 1 (2%), by 300,000 times, and over ten times lower in 2.", "DFT refines only the potential's lowest saddle for a stage, unless that fails. ", "No site's model was checked against a measurement on a surface. So a small difference between two sites may be chance."], "molecules": {"CH3C(O)OH": {"spin": "singlet", "reacting_bonds": ["H–O 0.97 Å, order 0.95"], "dipole_D": 1.77, "symmetry_number": 1}, "cyclo[OSiH2OSiH2OSiH2OSiH2]": {"spin": "singlet", "reacting_bonds": ["Si–O 1.63 Å, order 1.12"], "charges_e": ["Si +0.50"], "dipole_D": 0.0, "symmetry_number": 4}, "CH3C(O)OSiH2OSiH2OSiH2OSiH2OH": {"spin": "singlet", "reacting_bonds": ["H–O 0.97 Å, order 0.93", "Si–O 1.70 Å, order 0.96; summed over that group's 2 donor atoms, 1.02"], "charges_e": ["Si +0.49"], "dipole_D": 3.58, "symmetry_number": 1}}, "the_parted_bond_in_the_product": "H–O 2.05 Å, order 0.00", "reaction_enthalpy_at_298_K_kJ_mol": {"ωB97M-V": -11.4, "PW6B95-D3(BJ)": -10.5, "PBE0-D3(BJ)": -7.6, "r²SCAN-D4": -9.4, "range": "3.8 kJ/mol, 39% of their mean size", "signs": "agree"}, "of_which_zero_point_kJ_mol": 2.9, "reaction_entropy_at_298_K_J_mol_K": -159.9, "ωB97M-V_reaction_free_energy_at_1_bar_kJ_mol": {"100 °C": 48.8, "200 °C": 65.3, "300 °C": 81.6, "400 °C": 97.7}, "paths": [{"whole_spin": "singlet", "tries": 128, "path": "The lowest found. A lower one may exist.", "stages": [{"saddle_between": "the reactants' complex and the product, by descents on the potential, whose saddle is like this one", "imaginary_mode_cm-1": "114i", "enthalpy_over_the_free_reactants_at_298_K_kJ_mol": {"ωB97M-V": 43.4, "PW6B95-D3(BJ)": 44.2, "PBE0-D3(BJ)": 38.4, "r²SCAN-D4": 37.0, "range": "7.2 kJ/mol, 18% of their mean size", "signs": "agree"}, "of_which_zero_point_kJ_mol": 2.9, "entropy_at_298_K_J_mol_K": -192.1, "parting": ["H–O 1.41 Å, order 0.32", "Si–O 1.90 Å, order 0.62"], "forming": ["H–O 1.05 Å, order 0.71", "Si–O 1.80 Å, order 0.77"], "charge_on_the_first_reactants_atoms_e": 0.04, "structure_Å": "C 0.00 0.00 0.00; H 0.61 0.91 -0.13; H 0.11 -0.33 1.04; H 0.34 -0.79 -0.69; C -1.44 0.34 -0.25; O -1.92 1.29 0.51; O -2.10 -0.23 -1.13; H -3.32 0.47 -1.10; O -4.77 5.31 -0.77; Si -4.93 4.62 0.71; H -3.89 5.20 1.60; H -6.29 4.89 1.22; O -4.75 3.01 0.54; Si -3.58 1.86 0.92; H -4.19 0.72 1.64; H -2.89 2.73 1.92; O -4.03 1.18 -0.79; Si -5.19 1.77 -1.85; H -6.50 1.82 -1.19; H -5.17 0.79 -2.96; O -4.75 3.21 -2.46; Si -5.05 4.82 -2.30; H -6.46 5.08 -2.66; H -4.12 5.53 -3.20"}], "lowest_complexes_found": [{"what": "the reactants' complex", "enthalpy_over_the_free_reactants_at_298_K_kJ_mol": {"ωB97M-V": -35.9, "PW6B95-D3(BJ)": -34.9, "PBE0-D3(BJ)": -32.5, "r²SCAN-D4": -35.5, "range": "3.4 kJ/mol, 10% of their mean size", "signs": "agree"}, "entropy_at_298_K_J_mol_K": -170.3, "parting": ["H–O 0.98 Å, order 0.92", "Si–O 1.66 Å, order 1.02"], "forming": ["H–O 1.87 Å, order 0.06", "Si–O 3.08 Å, order 0.04"], "charge_on_the_first_reactants_atoms_e": 0.08}]}], "rates": {"°C": [100, 200, 300, 400], "log10_rate_constant_cm3_per_molecule_and_s": {"ωB97M-V": [-22.5, -21.1, -20.1, -19.3], "PW6B95-D3(BJ)": [-22.6, -21.1, -20.1, -19.4], "PBE0-D3(BJ)": [-21.8, -20.5, -19.6, -19.0], "r²SCAN-D4": [-21.6, -20.3, -19.5, -18.8], "range": [1.0, 0.8, 0.6, 0.6]}, "ωB97M-V_log10_chance_per_collision": [-13.0, -11.6, -10.7, -10.0], "ωB97M-V_limited_at_300_°C_by": "a saddle", "ωB97M-V_tunnelling_factor_at_the_highest_saddle": [1.0, 1.0, 1.0, 1.0]}, "run_times": ["search over shapes, conformers and spins, with the learned potential OrbMol-v2, 3 runs (8 to 24 atoms): 22 to 280 s each on 4 vCPUs (AMD EPYC, Intel Xeon).", "ωB97X-D3(BJ) relaxations and vibrations, and single points in four functionals, in PySCF (8 atoms): 142 s on 4 vCPUs (AMD EPYC).", "ωB97X-D3(BJ) relaxations and vibrations, and single points in four functionals, in PySCF, 2 runs (16 to 24 atoms): 630 to 3,662 s each on 16 vCPUs (AMD EPYC).", "search for a reaction's path, with the learned potential OrbMol-v2, 2 runs (24 atoms): 1,023 to 1,385 s each on 16 vCPUs (AMD EPYC).", "ωB97X-D3(BJ) saddle search and vibrations, and single points in four functionals, in PySCF (24 atoms): 3,277 s on 16 vCPUs (AMD EPYC).", "ωB97X-D3(BJ) relaxation of a complex, its vibrations, and single points in four functionals, in PySCF (24 atoms): 3,322 s on 16 vCPUs (AMD EPYC)."]}